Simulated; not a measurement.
{"property": "segregation of a dopant, solute or vacancy to a planar fault", "host": "Al3Sc", "host_structure": "L1₂", "fault": "superlattice intrinsic stacking fault on (1 1 1), with a shift of 1/3[-1 -1 2]", "guest": "Nb on a site of Al", "series": ["Guests on sites of Al at the superlattice intrinsic stacking fault on (1 1 1), with a shift of 1/3[-1 -1 2] in L1₂ Al3Sc"], "definition": "A segregation energy is that of the cell with the guest at a site, less that with it at the reference, 10.6 Å from the fault's middle. A negative one means that the fault binds the guest.", "method": "r²SCAN, with plane waves and PAW, in a fixed periodic cell of 120 sites, in which the faults lie 24 Å apart and the guest 10.0 Å from its images. The learned potential PET-MAD, which knows no charge, relaxed 15 starts, with the guest or its neighbours pushed off each site. r²SCAN relaxed every atom, from each ideal site, keeping each start's symmetry. The plane waves faded out smoothly about a cutoff of 330 eV, with Gaussian smearing of 0.2 eV, and energies are taken to zero width. It was relaxed on 3×3×1 k-points, and its energy is on 7×7×2. The DFT code's search for lower electronic states ran on each final structure, on the coarser mesh, and included magnetic ones. PBEsol and RPBE repeated the main sites as single points on r²SCAN's structures, at 300 and 300 eV. The structures were scaled by 0.996 for PBEsol and 1.013 for RPBE, which brings the pure host to that functional's own volume. There is no spin–orbit coupling, and no vibration or temperature. Neighbours are listed out to 3.53 Å, or to 1.22 times the nearest one's distance if that is more.", "known_errors": "These segregation energies haven't been checked against measurements. Wider or longer cells, or denser k-meshes, moved the energies of ten substitutional solutes in nonmagnetic elemental metals by 0.005 eV (5%) on average, and at most by 0.02. Larger cells weren't tried in compounds. A search with three times the starts and no symmetry changed one of 13 cases drawn at random, none of them an interstitial, by over 0.01 eV. That was Ni in TiN, by 0.06, which can leave its site in several directions. A metal's expansion is an estimate, corrected by the finer mesh's stress and a guessed stiffness, and can differ by 0.05 Å from its relaxed structure's.", "segregation_energy_on_the_site_nearest_the_fault's_middle_eV": {"r2SCAN": -0.181, "PBEsol": -0.179, "RPBE": -0.157}, "agreement": "The methods agree on the sign. They span 0.024, or 14% of their mean size.", "lowest_site_near_the_fault": {"height_ang": 3.5, "segregation_energy_eV": {"r2SCAN": -0.186, "PBEsol": -0.165, "RPBE": -0.146}}, "sites": [{"height_ang": 1.16, "segregation_energy_eV": {"r2SCAN": -0.181, "PBEsol": -0.179, "RPBE": -0.157}, "r2SCAN": {"without_the_guest": {"neighbours_ang": "2 Al at 2.744, 2 Al at 2.832, 2 Al at 2.854, 2 Sc at 2.891, 1 Sc at 2.910, 1 Sc at 2.919, 2 Al at 3.036", "bader_charge_e": -0.47}, "neighbours_ang": "2 Al at 2.793, 1 Al at 2.804, 1 Al at 2.809, 1 Al at 2.830, 1 Al at 2.835, 1 Al at 2.855, 1 Al at 2.862, 1 Sc at 2.900, 1 Sc at 2.937, 1 Sc at 2.953, 1 Sc at 2.960", "move_off_the_site_ang": 0.19, "segregation_on_the_coarser_mesh_eV": -0.219}}, {"height_ang": 3.5, "segregation_energy_eV": {"r2SCAN": -0.186, "PBEsol": -0.165, "RPBE": -0.146}, "r2SCAN": {"without_the_guest": {"neighbours_ang": "2 Al at 2.854, 2 Al at 2.877, 1 Sc at 2.881, 2 Al at 2.886, 3 Sc at 2.890, 2 Al at 2.903", "bader_charge_e": -0.37}, "neighbours_ang": "2 Al at 2.790, 3 Al at 2.829, 1 Al at 2.833, 2 Al at 2.864, 1 Sc at 2.928, 2 Sc at 2.951, 1 Sc at 2.959", "move_off_the_site_ang": 0.06, "bader_charge_e": -0.39, "segregation_on_the_coarser_mesh_eV": -0.264}}, {"height_ang": 5.86, "segregation_energy_eV": {"r2SCAN": 0.004}, "r2SCAN": {"without_the_guest": {"neighbours_ang": "6 Al at 2.888, 4 Sc at 2.892, 2 Al at 2.891", "bader_charge_e": -0.43}, "neighbours_ang": "6 Al at 2.827, 2 Al at 2.832, 1 Sc at 2.943, 3 Sc at 2.950", "move_off_the_site_ang": 0.01, "bader_charge_e": -0.4, "segregation_on_the_coarser_mesh_eV": -0.046}}, {"height_ang": 8.22, "segregation_energy_eV": {"r2SCAN": -0.013}, "r2SCAN": {"without_the_guest": {"neighbours_ang": "8 Al at 2.890, 3 Sc at 2.891, 1 Sc at 2.902", "bader_charge_e": -0.42}, "neighbours_ang": "4 Al at 2.825, 1 Al at 2.830, 3 Al at 2.836, 2 Sc at 2.948, 2 Sc at 2.954", "move_off_the_site_ang": 0.0, "bader_charge_e": -0.39, "segregation_on_the_coarser_mesh_eV": -0.041}}, {"height_ang": 10.58, "role": "the reference", "stands_at_eV": 0.0, "r2SCAN": {"without_the_guest": {"neighbours_ang": "8 Al at 2.891, 4 Sc at 2.890", "bader_charge_e": -0.42}, "neighbours_ang": "4 Al at 2.826, 3 Al at 2.833, 1 Al at 2.837, 2 Sc at 2.946, 2 Sc at 2.950", "move_off_the_site_ang": 0.0, "bader_charge_e": -0.39}}], "change_in_the_fault's_energy_for_each_percent_of_those_sites_mJ_per_m2": {"about": "It's an estimate for dilute guests spread at random, with no segregation. One part sums the energies on the 6 atomic planes of Al nearest the fault, and is uncertain by about 1.3, from the reference alone. The other is from the fault's own stress, as each per cent changes the lattice by +0.106%, taken as alike along all axes.", "r2SCAN": -16.0, "its_parts": {"from_the_sites": -12.1, "from_the_lattice": -3.9}}, "relaxation_volume_at_the_reference_from_the_cell's_pressure_r2SCAN_ang3": 7.2, "clean_fault_r2SCAN": {"energy_mJ_per_m2": 224, "expansion_along_the_normal_ang": -0.08, "volume_for_each_site_ang3": 17.03}, "perfect_crystal_r2SCAN": {"space_group": "Pm-3m (221)", "unstrained_cell_to_which_the_indices_refer": {"a_ang": 4.087, "b_ang": 4.087, "c_ang": 4.087, "alpha": 90.0, "beta": 90.0, "gamma": 90.0}, "bulk_modulus_at_fixed_shape_and_sites_GPa": 94}, "structures_r2SCAN": {"about": "The atoms are those nearest the guest, in Å from it, with z along the fault's normal.", "cell_ang": [[8.669, -5.005, 0.0], [0.0, 10.01, 0.0], [-2.89, -1.668, 23.551]], "at_a_height_of_1.16_ang": ["Nb 0.000 0.000 0.000", "Al -1.476 2.370 0.016", "Al -2.793 0.089 0.016", "Al 2.803 0.057 0.011", "Al 1.349 -2.464 0.012", "Al -0.125 1.653 -2.294", "Al -1.498 -0.722 -2.295", "Al -0.098 1.676 2.310", "Al -1.505 -0.761 2.312", "Sc 1.394 -0.810 -2.410", "Sc 1.395 -0.814 2.453", "Sc 1.380 2.611 -0.006", "Sc -1.575 -2.506 -0.006", "Al 2.785 1.716 2.366", "Al -0.100 -3.283 2.367", "Al 2.871 1.669 -2.348", "Al -0.014 -3.328 -2.349", "Al -2.904 1.672 -2.323", "Al -2.973 1.711 2.361", "Al -0.092 0.051 -4.704", "Al 4.237 2.450 0.018", "Al -0.007 -4.901 0.017", "Al 4.256 -0.713 -2.331", "Al 2.743 -3.336 -2.330", "Al 2.818 -3.294 2.357", "Sc 4.279 -2.475 -0.008", "Al 1.341 0.900 4.733", "Al -0.114 -1.620 4.734", "Al -2.973 -3.276 2.376", "Sc -1.537 4.227 -2.291"], "at_the_reference": ["Nb 0.000 0.000 0.000", "Al -2.824 0.013 0.024", "Al 2.826 -0.009 -0.017", "Al 1.423 -2.443 -0.018", "Al -1.424 2.443 0.023", "Al 0.029 -1.638 -2.309", "Al -0.034 1.638 2.311", "Al 1.435 0.797 -2.312", "Al -1.436 -0.791 2.315", "Sc -1.469 0.849 -2.406", "Sc -1.473 -2.553 0.002", "Sc 1.466 -0.849 2.414", "Sc 1.475 2.555 0.000", "Al -2.876 -1.667 -2.362", "Al 2.873 1.669 2.365", "Al -0.009 -3.324 2.366", "Al 0.006 3.326 -2.362", "Al 2.890 -1.669 -2.362", "Al -2.895 1.672 2.367", "Al 2.884 -3.339 2.356", "Al -2.884 3.341 -2.353", "Al 0.000 -5.004 0.003", "Al 2.898 3.319 -2.376", "Al -2.898 -3.317 2.379", "Sc -4.334 2.504 0.002", "Al -1.424 -0.850 -4.726", "Al 0.024 1.658 -4.725", "Al -0.027 -1.657 4.730", "Al 1.422 0.854 4.731", "Sc 1.459 -4.192 -2.366"]}, "run_times": ["r²SCAN relaxation of the perfect crystal, in the DFT code (4 atoms): 14 s on 8 vCPUs (AMD EPYC).", "a search of a boundary's structures on the learned potential PET-MAD (40 atoms): 38 s on 16 vCPUs (Intel Xeon).", "r²SCAN relaxation of a fault, with single points of it and of the perfect crystal, in the DFT code (40 atoms): 290 s on 16 vCPUs (AMD EPYC).", "a search of a guest's sites and forms on the learned potential PET-MAD (120 atoms): 46 s on 16 vCPUs (AMD EPYC).", "r²SCAN runs of the wide cell without a guest, in the DFT code, 2 runs (120 atoms): 99 to 127 s each on 16 vCPUs (AMD EPYC).", "r²SCAN relaxation and single point of a guest at one site, in the DFT code, 5 runs (120 atoms): 1,417 to 1,781 s each on 16 vCPUs (Intel Xeon).", "PBEsol search for the perfect crystal's volume, in the DFT code (4 atoms): 5 s on 8 vCPUs (AMD EPYC).", "PBEsol single points on r²SCAN's structures, in the DFT code, 3 runs (120 atoms): 264 to 455 s each on 16 vCPUs (Intel Xeon 6975P-C, Intel Xeon Platinum 8488C).", "RPBE search for the perfect crystal's volume, in the DFT code (4 atoms): 6 s on 8 vCPUs (AMD EPYC).", "RPBE single points on r²SCAN's structures, in the DFT code, 3 runs (120 atoms): 331 to 535 s each on 16 vCPUs (Intel Xeon 6975P-C, Intel Xeon Platinum 8375C)."]}